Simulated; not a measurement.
{"formula": "Sr4Hf3ZrO12", "space_group": "P-1", "property": "effective masses", "method": {"name": "r²SCAN without spin–orbit coupling or phonons, as the bare bands' conductivity masses, averaged over each edge's carriers at 300 K", "program": "The DFT code and BoltzTraP2 26.3.1", "known_error": "We have no test on bands as narrow as its holes', whose masses depend strongly on the functional, and whose real carriers often hop as small polarons, while in our tests the electrons' masses of 12 semiconductors were 8% off HSE06's."}, "notes": ["A carrier's mass is the harmonic mean over directions.", "The distance to the next band is the least at one k-point, among the states within 0.1 eV of the edge.", "The calculated cell is nearly 2 copies of a smaller one. That folds the bands, so the next band can be the same one, brought from another wavevector.", "The remaining notes are on the crystal's structure and ground state.", "The gap in r²SCAN is typically 20 to 30% too narrow, by our tests."], "values": {"electron_mass_mₑ": 0.82, "electron_masses_by_direction_mₑ": {"at 14° from [1−10]": 0.72, "at 12° from c": 0.84, "at 14° from [110]": 0.9}, "electron_density_of_states_mass_mₑ": 0.82, "effective_density_of_conduction_states_at_300_K_per_cm3": 1.9e+19, "distance_to_the_next_conduction_band_eV": 0.07, "hole_mass_mₑ": 4.0, "hole_masses_by_direction_mₑ": {"at 12° from a": 3.5, "at 6° from c": 4.2, "at 12° from the normal to the ac plane": 4.5}, "hole_density_of_states_mass_mₑ": 13, "effective_density_of_valence_states_at_300_K_per_cm3": 1.2e+21, "distance_to_the_next_valence_band_eV": 0.0}, "structure": {"cell": {"a": 5.775, "b": 5.808, "c": 8.176, "alpha": 89.99, "beta": 89.99, "gamma": 90}, "sites": [["Sr", "2i", 0.0059, 0.4725, 0.2493], ["Sr", "2i", 0.4941, 0.9727, 0.2493], ["Hf", "1a", 0, 0, 0], ["Hf", "1b", 0, 0, 0.5], ["Hf", "1e", 0.5, 0.5, 0], ["Zr", "1h", 0.5, 0.5, 0.5], ["O", "2i", 0.0701, 0.9843, 0.7501], ["O", "2i", 0.2139, 0.716, 0.4629], ["O", "2i", 0.2184, 0.7185, 0.0368], ["O", "2i", 0.2816, 0.2184, 0.0371], ["O", "2i", 0.284, 0.2142, 0.4627], ["O", "2i", 0.4291, 0.4836, 0.7511]], "relaxed_in": "r²SCAN", "starting_structure": "a guess, made by putting other elements into another crystal's structure, and relaxing or resizing it with learned potentials"}, "ground_state": {"method": "r²SCAN", "program": "dft", "energy_above_hull_meV_per_atom": 0, "magnetic_order": "none"}, "run_times": {"this_property": ["r²SCAN single point with band energies, 5 runs (20 atoms, 36 k-points): from 20 s (bands at 98 k-points) to 36 s (bands at 320 k-points) on 16 vCPUs (AMD EPYC), summing to 2.2 min.", "r²SCAN single point with band energies (20 atoms, 36 k-points, bands at 1 k-point): 19 s on 4 vCPUs (AMD EPYC).", "BoltzTraP2, band interpolation and Boltzmann transport (20 atoms, 13 bands, 634 irreducible k-points): 13 s on 4 vCPUs (AMD EPYC).", "Together these used 38 vCPU-minutes."]}}